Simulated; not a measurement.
{"material": "Pnma CaMnO₃(010) on Fm-3m PrN(100)", "family": "junctions of semiconductors and insulators", "design": {"substrate": "PrN", "film": "CaMnO3", "fit": 1}, "method": "One abrupt interface between two stoichiometric slabs in vacuum, at 0 K, with the film strained to the substrate. Indices are on the axes of each space group's standard setting. Each crystal was relaxed beforehand in r²SCAN+rVV10 in VASP. The learned potential PET-MAD ranked its faces and endings, and with D3 chose the arrangement, and but for magnetic metals and some other magnets set the film's thinning and inner displacements and each slab's far face, which DFT holds as they are. r²SCAN+rVV10 in our DFT code (PAW, 480 eV, dipole correction) relaxed up to 6 Å on each side of the interface, and the same atoms of each slab alone, for up to three pairs of endings. The values are those of the pair with the highest work of separation less the cost of its two cuts, which is the potential's less what the bare slabs gain in DFT. Band edges are those of the unstrained bulk crystals in HSE06, plus any spin–orbit shift from r²SCAN in VASP, lined up by the atoms' potentials in each slab's middle, and followed to the interface along any field there.", "check_against_measurements": {"summary": "The valence offsets were compared with published measurements on 103 pairs, whatever face was measured, and the conduction offsets on 40, many of them derived from measured gaps. They were 0.91 and 0.93 eV off (root mean square). Half of the valence offsets were within 0.38 eV, but 19 missed by over 1 eV, and the worst by 3.9 eV. Sorted afterwards, those with a face that is said to be made neutral by a partly filled plane, or with a warning of a field, did no better than predicting no change, and those with a gap of over 6 eV were about 1.2 eV off. The work and the dipole are unchecked. About a fifth of the library was added after this comparison: most of its magnets, ordered alloys and semimetals, every crystal of over 24 atoms, and those with Pr, Nd or a noble gas.", "properties": {"valence offset": {"bar": "missed, with a mean error in a change of 0.92 eV, against a bar of 0.35 and 1.76 for predicting no change", "least_change_taken_as_resolved": "0.95 eV"}, "conduction offset": {"bar": "missed, with a mean error in a change of 0.70 eV, against a bar of 0.35 and 1.42 for predicting no change", "least_change_taken_as_resolved": "0.95 eV"}}}, "warnings": ["Real CaMnO₃ has another antiferromagnetic order than this one.", "HSE06 can miss a magnet's gap by over 1 eV. It makes those of iron(III)'s and chromium(III)'s oxides too wide, and those of manganese(II)'s compounds too narrow.", "The 4f electrons of Pr are held in the core, as for a trivalent atom, by pslibrary's PAW files with an added f projector that was set by agreement with VASP.", "In real PrN, 4f levels can lie inside this gap, which may then be narrower, and neither code has them.", "Nothing tests how far the two crystals would react in time, or whether this interface could be grown. Other faces, endings or oxygen contents can give very different values."], "caution": "Some of these results are doubtful; see the notes after them.", "substrate": {"formula": "PrN", "space_group": "Fm-3m", "lattice_lengths_A": [5.202, 5.202, 5.202], "face": "(100)", "cells_in_the_ending": 1, "outer_planes_before_relaxing": "PrN, PrN at 2.6 Å", "on_the_relaxed_bare_face": "each element's outermost atom lies at a depth of 0.0 Å for Pr and 0.1 Å for N", "hse06_gap_eV": 0.42, "r2scan_rvv10_gap_without_spin_orbit_coupling_eV": 0.06, "spin_orbit_coupling_included": true, "bare_ionisation_energy_eV": 3.6, "bare_electron_affinity_eV": 3.18}, "film": {"formula": "CaMnO3", "space_group": "Pnma", "lattice_lengths_A": [5.281, 7.41, 5.243], "face": "(010)", "cells_in_the_ending": 1, "outer_planes_before_relaxing": "Mn₂O₂, O₂ at 0.5 Å, Ca₂O₂ at 2.1 Å", "on_the_relaxed_bare_face": "each element's outermost atom lies at a depth of 0.0 Å for O, 0.3 Å for Mn and 2.0 Å for Ca", "space_group_note": "The group is that without the spins. The cell was relaxed in a magnetic order of lower symmetry.", "note": "The lattice lengths are the unstrained crystal's, and the bare levels the strained film's.", "hse06_gap_eV": 1.91, "r2scan_rvv10_gap_without_spin_orbit_coupling_eV": 1.12, "spin_orbit_coupling_included": false, "bare_ionisation_energy_eV": 8.33, "bare_electron_affinity_eV": 6.42}, "fit": "1 cell of CaMnO₃(010) on 2 of PrN(100), with [100] along [001], in 27.1 Å² and 96 atoms; the film is strained by −0.8% and −1.5% in the plane and +1.0% along its normal", "values": {"valence_offset_eV": -1.61, "conduction_offset_eV": -0.11, "work_of_separation_J_per_m2": 4.39, "shortest_distance_across_A": 1.98, "interface_dipole_eV": 3.13, "alignment": "between types I and II, as the two conduction edges are nearly level"}, "standard_errors": {}, "definitions": {"valence_offset_eV": "The film's valence edge less the substrate's.", "conduction_offset_eV": "The film's conduction edge less the substrate's.", "work_of_separation_J_per_m2": "The energy to part the interface into two relaxed slabs, with the film still strained.", "shortest_distance_across_A": "The shortest distance between an atom of the substrate and one of the film.", "interface_dipole_eV": "How far joining raises the film's levels against the substrate's, from where a common vacuum level puts them."}, "search": ["the learned potential PET-MAD, with D3's dispersion, relaxed 32 placings of 2 pairs of endings, and has a work of separation of 3.62 J/m² for this one", "PrN ends, before relaxing and in one cell of its face, in PrN, PrN at 2.6 Å", "CaMnO₃ ends, before relaxing and in one cell of its face, in Mn₂O₂, O₂ at 0.5 Å, Ca₂O₂ at 2.1 Å", "the potential has no spin, and was given La in place of Pr and Ge in place of Mn"], "other_endings": [], "bonding": "shortest distance across 1.98 Å (Mn–N, the film's atom first); contacts within 1.17 times their covalent radii and 0.7 Å of both atoms' shortest: Mn–N 7.4 per nm² at 1.98 Å, O–Pr 29.6 per nm² at 2.37–2.95 Å", "magnetism": ["bulk CaMnO₃ is antiferromagnetic, with 2.7 µB on Mn, which came lowest from 4 collinear starts in VASP's r²SCAN before it was relaxed, by 2 meV for each magnetic atom; longer and non-collinear orders weren't tried, and the real crystal's may differ", "in our DFT code's spheres, which differ from VASP's, its magnetic atoms nearest the interface have 2.4 µB on Mn, against 2.4 µB on Mn at the bare face; inside the slab they have 2.4 µB on Mn", "CaMnO₃'s cells are counted as magnetic ones, and its slab's moments needn't cancel", "with spins started as in the bulk, the joined cell has 0.0 µB, and its parts 0.0"], "moments_of_the_structures_atoms_bohr_magnetons": [-0.0, -0.0, -0.0, -0.0, -0.0, -0.0, -0.0, -0.0, -0.0, -0.0, -0.0, 0.0, 0.0, -0.01, -0.0, 0.01, 0.01, -0.01, -0.0, -0.0, -0.0, -0.0, -0.0, -0.0, -0.0, -0.0, -0.0, -0.0, -0.0, 0.0, 0.0, -0.01, -0.0, 0.01, 0.01, -0.01, -0.0, -0.0, -0.03, -0.03, -0.06, -0.06, -2.42, -2.42, -0.04, -0.04, 0.0, 0.0, -0.0, -0.01, 0.06, 0.06, 2.42, 2.43, 0.06, 0.06, -0.0, -0.0, 0.0, 0.0, -0.06, -0.06, -2.43, -2.42, -0.06, -0.06, 0.0, -0.0, 0.0, 0.0, 0.06, 0.06, 2.42, 2.43, 0.06, 0.06, 0.0, 0.0, -0.01, -0.01, -0.05, -0.05, -2.42, -2.42, -0.05, -0.05, -0.0, -0.0, 0.0, 0.0, 0.06, 0.06, 2.43, 2.43, 0.07, 0.07], "structure": {"cell_A": [[3.679, 3.679, 0.0], [-3.679, 3.679, 0.0], [0.0, 0.0, 57.6]], "symbols": "Pr N Pr N Pr N Pr N Pr N Pr N Pr N Pr N Pr N Pr N Pr N Pr N Pr N Pr N Pr N Pr N Pr N Pr N Ca Ca O O O O Mn Mn O O Ca Ca O O O O Mn Mn O O Ca Ca O O O O Mn Mn O O Ca Ca O O O O Mn Mn O O Ca Ca O O O O Mn Mn O O Ca Ca O O O O Mn Mn O O", "substrate_atoms": 36, "positions_from_the_learned_potential_A": [[-3.68, 3.68, 7.09], [-1.84, 5.51, 7.2], [-1.84, 5.52, 9.66], [3.68, 3.68, 9.57], [3.68, 3.68, 12.29], [1.84, 1.84, 12.29], [1.84, 1.84, 14.89], [-0.0, 3.68, 14.89], [0.0, 0.0, 17.49], [-1.84, 5.52, 17.49], [1.84, 1.84, 20.1], [-0.0, 3.68, 20.1], [0.0, 0.0, 22.7], [1.84, 1.84, 22.7], [-1.84, 5.51, 25.3], [-0.01, 0.02, 25.31], [-0.02, 7.34, 27.92], [-1.76, 5.47, 27.8], [0.0, 3.68, 7.09], [1.84, 5.51, 7.2], [-1.84, 1.84, 9.66], [-0.0, 3.68, 9.57], [-0.0, 3.68, 12.29], [1.84, 5.52, 12.29], [-1.84, 1.84, 14.89], [-0.0, 7.36, 14.89], [0.0, 3.68, 17.49], [-1.84, 1.84, 17.49], [1.84, 5.52, 20.1], [3.68, 3.68, 20.1], [0.0, 3.68, 22.7], [1.84, 5.52, 22.7], [1.83, 5.52, 25.3], [0.02, 3.67, 25.31], [-0.02, 3.66, 27.91], [-1.88, 1.92, 27.8], [-0.12, 3.64, 50.36], [-0.05, 7.25, 50.36], [-1.93, 2.06, 50.51], [-1.64, 5.44, 50.5], [1.55, 3.72, 48.81], [0.03, 1.56, 48.81], [-1.81, 1.87, 48.64], [1.86, 1.88, 48.64], [-1.49, 3.72, 48.4], [0.03, 5.88, 48.4], [0.13, 3.86, 46.73], [-3.51, 3.82, 46.73], [2.05, 5.3, 46.73], [1.61, 2.07, 46.73], [0.02, 5.86, 45.11], [-1.52, 3.72, 45.11], [1.87, 1.88, 44.85], [-1.81, 1.88, 44.85], [0.03, 1.57, 44.6], [1.57, 3.72, 44.6], [-0.07, 3.55, 42.98], [3.55, 3.6, 42.98], [-2.01, 2.14, 42.98], [-1.54, 5.34, 42.98], [1.57, 3.72, 41.37], [0.03, 1.57, 41.37], [-1.81, 1.88, 41.11], [1.87, 1.88, 41.11], [-1.51, 3.72, 40.85], [0.02, 5.86, 40.85], [0.12, 3.88, 39.24], [-3.5, 3.83, 39.24], [2.06, 5.29, 39.24], [1.59, 2.09, 39.24], [0.02, 5.86, 37.62], [-1.52, 3.72, 37.63], [1.87, 1.88, 37.37], [-1.81, 1.88, 37.37], [0.03, 1.57, 37.11], [1.57, 3.72, 37.11], [-0.07, 3.55, 35.5], [3.55, 3.6, 35.5], [-2.01, 2.14, 35.5], [-1.54, 5.34, 35.5], [1.58, 3.7, 33.84], [0.02, 1.57, 33.84], [-1.83, 1.87, 33.62], [-1.81, 5.53, 33.62], [-1.53, 3.69, 33.38], [0.02, 5.82, 33.39], [0.12, 3.8, 31.76], [-3.56, 3.79, 31.76], [2.02, 5.32, 31.74], [1.65, 2.02, 31.74], [0.03, 5.81, 30.04], [-1.55, 3.7, 30.05], [-1.81, 5.54, 29.82], [-1.81, 1.86, 29.82], [0.02, 1.6, 29.75], [1.6, 3.7, 29.75]], "relaxed_positions_A": [[-3.68, 3.68, 7.09], [-1.84, 5.51, 7.2], [-1.84, 5.52, 9.66], [3.68, 3.68, 9.57], [3.68, 3.68, 12.29], [1.84, 1.84, 12.29], [1.84, 1.84, 14.89], [0.0, 3.68, 14.89], [0.0, 0.0, 17.49], [-1.84, 5.52, 17.49], [1.84, 1.84, 20.1], [0.0, 3.68, 20.1], [0.0, 0.0, 22.7], [1.84, 1.84, 22.7], [-1.84, 5.51, 25.3], [-0.01, 0.01, 25.3], [-0.01, 7.35, 27.94], [-1.78, 5.49, 27.79], [0.0, 3.68, 7.09], [1.84, 5.51, 7.2], [-1.84, 1.84, 9.66], [-0.0, 3.68, 9.57], [0.0, 3.68, 12.29], [1.84, 5.52, 12.29], [-1.84, 1.84, 14.89], [0.0, 7.36, 14.89], [0.0, 3.68, 17.49], [-1.84, 1.84, 17.49], [1.84, 5.52, 20.1], [3.68, 3.68, 20.1], [0.0, 3.68, 22.7], [1.84, 5.52, 22.7], [1.84, 5.52, 25.3], [0.01, 3.67, 25.3], [-0.01, 3.67, 27.94], [-1.87, 1.9, 27.79], [-0.14, 3.62, 50.33], [-0.06, 7.23, 50.33], [-1.95, 2.04, 50.47], [-1.65, 5.42, 50.47], [1.53, 3.71, 48.78], [0.01, 1.55, 48.77], [-1.83, 1.86, 48.61], [1.84, 1.87, 48.61], [-1.51, 3.7, 48.36], [0.01, 5.86, 48.36], [0.12, 3.84, 46.69], [-3.53, 3.81, 46.69], [2.03, 5.28, 46.7], [1.59, 2.05, 46.7], [0.01, 5.84, 45.07], [-1.53, 3.7, 45.08], [1.85, 1.86, 44.82], [-1.83, 1.86, 44.82], [0.02, 1.56, 44.56], [1.55, 3.7, 44.56], [-0.09, 3.53, 42.95], [3.54, 3.58, 42.95], [-2.02, 2.13, 42.95], [-1.56, 5.32, 42.95], [1.55, 3.7, 41.34], [0.02, 1.56, 41.33], [-1.83, 1.86, 41.08], [1.85, 1.86, 41.08], [-1.53, 3.7, 40.82], [0.01, 5.84, 40.82], [0.11, 3.87, 39.2], [-3.52, 3.82, 39.2], [2.05, 5.27, 39.2], [1.58, 2.08, 39.2], [0.01, 5.84, 37.59], [-1.53, 3.7, 37.59], [1.85, 1.86, 37.33], [-1.83, 1.86, 37.33], [0.02, 1.56, 37.08], [1.55, 3.7, 37.07], [-0.09, 3.53, 35.46], [3.54, 3.58, 35.46], [-2.02, 2.13, 35.46], [-1.56, 5.32, 35.46], [1.53, 3.69, 33.82], [0.02, 1.53, 33.81], [-1.83, 1.86, 33.59], [-1.82, 5.53, 33.59], [-1.5, 3.69, 33.36], [0.02, 5.86, 33.36], [0.13, 3.81, 31.76], [-3.55, 3.8, 31.76], [2.01, 5.33, 31.73], [1.66, 2.01, 31.73], [0.03, 5.85, 29.93], [-1.51, 3.71, 29.93], [-1.81, 5.55, 29.77], [-1.81, 1.86, 29.77], [0.03, 1.58, 29.7], [1.59, 3.71, 29.7]], "largest_force_eV_per_A": 0.044}, "notes_on_the_results": {"warnings": ["The slab of PrN carries a field, by which its levels are put 0.14 eV higher at the interface than in its middle. The values are less sure for that.", "r²SCAN all but closes PrN's gap, so its edges are less sure.", "Alone, the slab of CaMnO₃ has states deep in its gap, as a face that isn't fully reconstructed does. Its bare levels, the dipole and the work may therefore be far from a real surface's, and so may the line-up where the crystals hardly bond."]}, "run_times": ["structure search with the learned potential PET-MAD and D3 (96 atoms): 331 s on 16 vCPUs (AMD EPYC).", "r²SCAN+rVV10 potentials and edges of a bulk crystal in our DFT code, 2 runs (2 to 20 atoms): 4 to 11 s each on 16 vCPUs (AMD EPYC).", "HSE06 band edges of a bulk crystal in our DFT code (2 atoms): 28 s on 16 vCPUs (AMD EPYC).", "HSE06 band edges of a bulk crystal in our DFT code (20 atoms): 27 s on 16 vCPUs (AMD EPYC).", "r²SCAN+rVV10 relaxation of a slab in our DFT code, 3 runs (36 to 96 atoms): 194 to 552 s each on 16 vCPUs (AMD EPYC).", "r²SCAN+rVV10 single point of a slab in our DFT code, 3 runs (36 to 96 atoms): 24 to 292 s each on 16 vCPUs (AMD EPYC)."]}